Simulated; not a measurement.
{"material": "Fm-3m HfO₂(110) on P-4m2 AlGaAs₂(100) [zincblende (110)]", "family": "junctions of semiconductors and insulators", "design": {"substrate": "AlGaAs2", "film": "HfO2 Fm-3m", "fit": 1}, "method": "One abrupt interface between two stoichiometric slabs in vacuum, at 0 K, with the film strained to the substrate. Indices are on the axes of each space group's standard setting. Each crystal was relaxed beforehand in r²SCAN+rVV10 in VASP. The learned potential PET-MAD ranked its faces and endings, and with D3 chose the arrangement, and but for magnetic metals and some other magnets set the film's thinning and inner displacements and each slab's far face, which DFT holds as they are. r²SCAN+rVV10 in our DFT code (PAW, 480 eV, dipole correction) relaxed up to 6 Å on each side of the interface, and the same atoms of each slab alone, for up to three pairs of endings. The values are those of the pair with the highest work of separation less the cost of its two cuts, which is the potential's less what the bare slabs gain in DFT. Band edges are those of the unstrained bulk crystals in HSE06, plus any spin–orbit shift from r²SCAN in VASP, lined up by the atoms' potentials in each slab's middle, and followed to the interface along any field there.", "check_against_measurements": {"summary": "The valence offsets were compared with published measurements on 103 pairs, whatever face was measured, and the conduction offsets on 40, many of them derived from measured gaps. They were 0.91 and 0.93 eV off (root mean square). Half of the valence offsets were within 0.38 eV, but 19 missed by over 1 eV, and the worst by 3.9 eV. Sorted afterwards, those with a face that is said to be made neutral by a partly filled plane, or with a warning of a field, did no better than predicting no change, and those with a gap of over 6 eV were about 1.2 eV off. The work and the dipole are unchecked. About a fifth of the library was added after this comparison: most of its magnets, ordered alloys and semimetals, every crystal of over 24 atoms, and those with Pr, Nd or a noble gas.", "properties": {"valence offset": {"bar": "missed, with a mean error in a change of 0.92 eV, against a bar of 0.35 and 1.76 for predicting no change", "least_change_taken_as_resolved": "0.95 eV"}, "conduction offset": {"bar": "missed, with a mean error in a change of 0.70 eV, against a bar of 0.35 and 1.42 for predicting no change", "least_change_taken_as_resolved": "0.95 eV"}}}, "known_limit": "Our DFT code often warns that a k-mesh, which is shifted off Γ, lacks the crystal's symmetry. For 107 bulk crystals with that warning, the HSE06 gaps were within 0.1 eV of VASP's. Its effect on the slabs is untested.", "warnings": ["Under this face, AlGaAs₂'s ordered cell has planes with unlike shares of Ga and Al, where a random alloy's are alike. So its bare levels and the values belong to this ordering and ending, and needn't be the alloy's.", "AlGaAs₂ is a small ordered cell, which stands for a crystal whose mixed atoms are usually disordered. Its gap and band edges may differ from a random one's by a few tenths of an eV.", "Nothing tests how far the two crystals would react in time, or whether this interface could be grown. Other faces, endings or oxygen contents can give very different values."], "caution": "Some of these results are doubtful; see the notes after them.", "substrate": {"formula": "AlGaAs2", "space_group": "P-4m2", "lattice_lengths_A": [3.996, 3.996, 5.672], "face": "(100)", "cells_in_the_ending": 1, "outer_planes_before_relaxing": "AlAs, GaAs at 2.0 Å", "on_the_relaxed_bare_face": "each element's outermost atom lies at a depth of 0.0 Å for As, 0.7 Å for Al and 2.1 Å for Ga", "hse06_gap_eV": 1.75, "r2scan_rvv10_gap_without_spin_orbit_coupling_eV": 1.46, "spin_orbit_coupling_included": true, "bare_ionisation_energy_eV": 5.41, "bare_electron_affinity_eV": 3.66}, "film": {"formula": "HfO2", "space_group": "Fm-3m", "lattice_lengths_A": [5.038, 5.038, 5.038], "face": "(110)", "cells_in_the_ending": 1, "outer_planes_before_relaxing": "HfO₂, HfO₂ at 1.8 Å", "on_the_relaxed_bare_face": "each element's outermost atom lies at a depth of 0.0 Å for O and 0.8 Å for Hf", "note": "The lattice lengths are the unstrained crystal's, and the bare levels the strained film's.", "hse06_gap_eV": 5.43, "r2scan_rvv10_gap_without_spin_orbit_coupling_eV": 4.29, "spin_orbit_coupling_included": true, "bare_ionisation_energy_eV": 7.36, "bare_electron_affinity_eV": 1.93}, "fit": "4 cells of HfO₂(110) on 3 of AlGaAs₂(100), with [1-10] along [011], in 68.0 Å² and 204 atoms; the film is strained by −2.5% and −2.9% in the plane and +2.6% along its normal", "values": {"valence_offset_eV": -3.63, "conduction_offset_eV": 0.06, "work_of_separation_J_per_m2": 1.24, "shortest_distance_across_A": 1.71, "interface_dipole_eV": -1.67, "alignment": "between types I and II, as the two conduction edges are nearly level"}, "standard_errors": {}, "definitions": {"valence_offset_eV": "The film's valence edge less the substrate's.", "conduction_offset_eV": "The film's conduction edge less the substrate's.", "work_of_separation_J_per_m2": "The energy to part the interface into two relaxed slabs, with the film still strained.", "shortest_distance_across_A": "The shortest distance between an atom of the substrate and one of the film.", "interface_dipole_eV": "How far joining raises the film's levels against the substrate's, from where a common vacuum level puts them."}, "search": ["the learned potential PET-MAD, with D3's dispersion, relaxed 32 placings of 2 pairs of endings, and has a work of separation of 1.39 J/m² for this one", "AlGaAs₂ ends, before relaxing and in one cell of its face, in AlAs, GaAs at 2.0 Å", "HfO₂ ends, before relaxing and in one cell of its face, in HfO₂, HfO₂ at 1.8 Å", "AlGaAs₂'s indices are on its ordered cell's axes, and its (100) is the (110) face of its parent zincblende"], "other_endings": ["in the same DFT with AlGaAs₂ ending in GaAs, AlAs at 2.0 Å, which ranks 0.46 J/m² behind: valence offset −2.37 eV, conduction offset +1.31 eV, dipole −0.51 eV and work of separation 0.78 J/m², with a bare ionisation energy of 5.51 eV for AlGaAs₂ and O–Ga nearest across (its joined cell's furthest atom, of O, moved 1.98 Å; less sure, for a rearranged joined cell and the start of a reaction or of mixing)"], "bonding": "shortest distance across 1.71 Å (O–Al, the film's atom first); contacts within 1.17 times their covalent radii and 0.7 Å of both atoms' shortest: O–Al 2.9 per nm² at 1.71–1.76 Å, Hf–As 2.9 per nm² at 2.83–2.85 Å", "structure": {"cell_A": [[3.996, 5.672, 0.0], [-7.992, 5.672, 0.0], [0.0, 0.0, 57.6]], "symbols": "Ga As Al As Ga As Al As Ga As Al As Ga As Al As Ga As Al As Ga As Al As Ga As Al As Ga As Al As Ga As Al As Ga As Al As Ga As Al As Ga As Al As Ga As Al As Ga As Al As Ga As Al As Ga As Al As Ga As Al As Ga As Al As Hf O O Hf O O Hf O O Hf O O Hf O O Hf O O Hf O O Hf O O Hf O O Hf O O Hf O O Hf O O Hf O O Hf O O Hf O O Hf O O Hf O O Hf O O Hf O O Hf O O Hf O O Hf O O Hf O O Hf O O Hf O O Hf O O Hf O O Hf O O Hf O O Hf O O Hf O O Hf O O Hf O O Hf O O Hf O O Hf O O Hf O O Hf O O Hf O O Hf O O Hf O O Hf O O Hf O O Hf O O", "substrate_atoms": 72, "positions_from_the_learned_potential_A": [[-4.0, 5.25, 7.77], [-2.0, 9.75, 7.08], [-2.0, 8.52, 9.21], [-4.0, 7.1, 9.33], [-3.99, 5.65, 11.33], [-2.0, 9.89, 11.28], [-2.0, 8.51, 13.3], [-4.0, 7.09, 13.3], [-4.0, 5.67, 15.3], [-2.0, 9.92, 15.3], [-2.0, 8.51, 17.3], [-4.0, 7.09, 17.3], [-4.0, 5.67, 19.3], [-2.0, 9.92, 19.3], [-2.0, 8.51, 21.3], [-4.0, 7.09, 21.3], [-4.0, 5.67, 23.29], [-2.0, 9.92, 23.29], [-2.01, 8.49, 25.28], [-4.0, 7.08, 25.27], [-3.97, 5.67, 27.32], [-5.99, 4.26, 27.27], [-2.05, 8.08, 28.81], [-4.09, 6.97, 29.33], [-4.0, 10.93, 7.77], [1.99, 4.08, 7.08], [2.0, 2.85, 9.21], [-0.0, 1.43, 9.33], [-3.99, 11.33, 11.33], [2.0, 4.22, 11.28], [2.0, 2.84, 13.3], [-0.0, 1.42, 13.3], [0.0, 0.0, 15.3], [2.0, 4.25, 15.3], [2.0, 2.84, 17.3], [-0.0, 1.42, 17.3], [0.0, 0.0, 19.3], [2.0, 4.25, 19.3], [2.0, 2.84, 21.3], [-0.0, 1.42, 21.3], [0.0, 0.0, 23.29], [2.0, 4.25, 23.29], [-5.97, 8.52, 25.3], [0.03, 1.43, 25.31], [0.06, 0.09, 27.42], [2.05, 4.35, 27.2], [-5.91, 8.62, 29.17], [0.13, 1.49, 29.43], [-0.0, 5.25, 7.77], [-2.0, 4.08, 7.08], [-2.0, 2.85, 9.21], [-0.0, 7.1, 9.33], [0.0, 5.65, 11.33], [-2.0, 4.22, 11.28], [-2.0, 2.84, 13.3], [-0.0, 7.09, 13.3], [-0.0, 5.67, 15.3], [-2.0, 4.25, 15.3], [-2.0, 2.84, 17.3], [-0.0, 7.09, 17.3], [-0.0, 5.67, 19.3], [-2.0, 4.25, 19.3], [-2.0, 2.84, 21.3], [-0.0, 7.09, 21.3], [-0.0, 5.67, 23.29], [-2.0, 4.25, 23.29], [-2.01, 2.78, 25.26], [-0.03, 7.05, 25.34], [-0.07, 5.55, 27.38], [-2.05, 4.14, 27.24], [-2.05, 2.63, 29.2], [-0.06, 6.87, 29.47], [-4.86, 9.76, 50.26], [-4.86, 7.64, 50.51], [-2.84, 6.2, 50.52], [-3.86, 6.93, 48.8], [-1.85, 7.64, 48.64], [-5.87, 6.23, 48.64], [-6.85, 6.92, 46.75], [-4.82, 7.61, 46.82], [-2.86, 6.22, 46.82], [-3.85, 6.92, 44.99], [-3.83, 4.79, 44.99], [-3.87, 9.06, 44.99], [-6.85, 6.92, 43.16], [-4.83, 7.62, 43.16], [-2.87, 6.22, 43.16], [-3.85, 6.92, 41.33], [-3.83, 4.79, 41.33], [-5.87, 6.22, 41.33], [-6.85, 6.92, 39.51], [-4.83, 7.62, 39.51], [-2.87, 6.22, 39.51], [-3.85, 6.92, 37.68], [-3.83, 4.79, 37.68], [-5.87, 6.22, 37.68], [-6.8, 6.89, 35.91], [-4.85, 7.61, 35.76], [-2.86, 6.23, 35.95], [-3.98, 7.0, 33.9], [-3.84, 4.94, 34.07], [-6.03, 6.1, 34.0], [-6.94, 6.74, 32.18], [-5.18, 7.79, 32.37], [-2.88, 6.3, 32.1], [-0.86, 6.93, 50.26], [-0.87, 4.81, 50.51], [1.16, 3.37, 50.52], [0.14, 4.09, 48.8], [2.14, 4.8, 48.64], [-1.87, 3.39, 48.64], [-2.85, 4.08, 46.75], [-0.83, 4.78, 46.82], [1.14, 3.38, 46.82], [0.14, 4.09, 44.99], [0.16, 1.95, 44.99], [0.13, 6.22, 44.99], [-2.85, 4.09, 43.16], [-0.84, 4.79, 43.16], [1.13, 3.39, 43.16], [0.14, 4.09, 41.33], [0.16, 1.95, 41.33], [-1.87, 3.39, 41.33], [-2.85, 4.09, 39.51], [-0.84, 4.79, 39.51], [1.13, 3.39, 39.51], [0.14, 4.09, 37.68], [0.16, 1.95, 37.68], [-1.87, 3.39, 37.68], [-2.9, 4.12, 35.88], [-0.86, 4.83, 35.73], [1.1, 3.37, 35.9], [0.08, 4.16, 34.08], [0.27, 2.17, 33.77], [-2.01, 3.26, 33.92], [-2.78, 4.27, 32.25], [-0.72, 4.79, 32.32], [2.24, 4.01, 30.54], [-6.85, 6.93, 50.26], [-2.87, 10.48, 50.51], [-0.84, 9.04, 50.52], [-1.86, 9.76, 48.8], [-3.85, 4.8, 48.64], [-3.87, 9.06, 48.64], [-4.85, 9.76, 46.75], [-2.82, 10.45, 46.82], [-0.86, 9.05, 46.82], [-1.85, 9.76, 44.99], [-1.84, 7.62, 44.99], [-5.87, 6.22, 44.99], [-4.85, 9.76, 43.16], [-2.84, 10.46, 43.16], [-0.87, 9.06, 43.16], [-1.85, 9.76, 41.33], [-1.84, 7.62, 41.33], [-3.87, 9.06, 41.33], [-4.85, 9.76, 39.51], [-2.84, 10.46, 39.51], [-0.87, 9.06, 39.51], [-1.85, 9.76, 37.68], [-1.84, 7.62, 37.68], [-3.87, 9.06, 37.68], [-4.82, 9.72, 35.87], [-2.83, 10.44, 35.94], [-0.86, 9.05, 35.77], [-1.78, 9.69, 33.9], [-1.93, 7.52, 34.03], [-3.79, 9.15, 34.04], [-4.81, 9.86, 32.21], [-2.83, 10.41, 32.0], [-0.58, 8.86, 32.33], [-2.86, 4.09, 50.26], [1.13, 7.64, 50.51], [3.16, 6.2, 50.52], [2.14, 6.93, 48.8], [0.14, 1.96, 48.64], [0.12, 6.23, 48.64], [-0.85, 6.92, 46.75], [1.17, 7.61, 46.82], [3.14, 6.22, 46.82], [2.14, 6.92, 44.99], [2.16, 4.79, 44.99], [-1.87, 3.39, 44.99], [-0.86, 6.92, 43.16], [1.16, 7.62, 43.16], [3.12, 6.22, 43.16], [2.14, 6.92, 41.33], [2.16, 4.79, 41.33], [0.13, 6.22, 41.33], [-0.86, 6.92, 39.51], [1.16, 7.62, 39.51], [3.12, 6.22, 39.51], [2.14, 6.92, 37.68], [2.16, 4.79, 37.68], [0.13, 6.22, 37.68], [-0.89, 6.97, 35.9], [1.19, 7.61, 35.91], [3.18, 6.21, 35.71], [2.24, 6.91, 34.08], [2.04, 4.63, 33.91], [0.26, 6.47, 33.87], [-0.96, 6.84, 32.25], [-2.41, 3.62, 30.53], [3.01, 6.29, 32.29]], "relaxed_positions_A": [[-4.0, 5.25, 7.77], [-2.0, 9.75, 7.08], [-2.0, 8.52, 9.21], [-4.0, 7.1, 9.33], [-3.99, 5.65, 11.33], [-2.0, 9.89, 11.28], [-2.0, 8.51, 13.3], [-4.0, 7.09, 13.3], [-4.0, 5.67, 15.3], [-2.0, 9.92, 15.3], [-2.0, 8.51, 17.3], [-4.0, 7.09, 17.3], [-4.0, 5.67, 19.3], [-2.0, 9.92, 19.3], [-2.0, 8.51, 21.3], [-4.0, 7.09, 21.3], [-4.0, 5.67, 23.29], [-2.0, 9.92, 23.29], [-2.01, 8.5, 25.27], [-4.0, 7.07, 25.29], [-3.98, 5.68, 27.32], [-5.99, 4.26, 27.29], [-2.09, 8.1, 28.86], [-4.12, 6.97, 29.38], [-4.0, 10.93, 7.77], [1.99, 4.08, 7.08], [2.0, 2.85, 9.21], [-0.0, 1.43, 9.33], [-3.99, 11.33, 11.33], [2.0, 4.22, 11.28], [2.0, 2.84, 13.3], [0.0, 1.42, 13.3], [0.0, 0.0, 15.3], [2.0, 4.25, 15.3], [2.0, 2.84, 17.3], [0.0, 1.42, 17.3], [0.0, 0.0, 19.3], [2.0, 4.25, 19.3], [2.0, 2.84, 21.3], [0.0, 1.42, 21.3], [0.0, 0.0, 23.29], [2.0, 4.25, 23.29], [-5.98, 8.53, 25.29], [0.02, 1.43, 25.32], [0.05, 0.08, 27.38], [2.03, 4.36, 27.21], [-5.92, 8.63, 29.15], [0.13, 1.48, 29.42], [-0.0, 5.25, 7.77], [-2.0, 4.08, 7.08], [-2.0, 2.85, 9.21], [-0.0, 7.1, 9.33], [0.0, 5.65, 11.33], [-2.0, 4.22, 11.28], [-2.0, 2.84, 13.3], [0.0, 7.09, 13.3], [0.0, 5.67, 15.3], [-2.0, 4.25, 15.3], [-2.0, 2.84, 17.3], [0.0, 7.09, 17.3], [0.0, 5.67, 19.3], [-2.0, 4.25, 19.3], [-2.0, 2.84, 21.3], [0.0, 7.09, 21.3], [0.0, 5.67, 23.29], [-2.0, 4.25, 23.29], [-2.02, 2.8, 25.27], [-0.04, 7.05, 25.35], [-0.08, 5.56, 27.35], [-2.06, 4.15, 27.28], [-2.06, 2.61, 29.2], [-0.09, 6.87, 29.5], [-4.82, 9.76, 50.26], [-4.83, 7.64, 50.52], [-2.8, 6.19, 50.52], [-3.82, 6.92, 48.81], [-1.82, 7.63, 48.64], [-5.84, 6.22, 48.64], [-6.81, 6.91, 46.75], [-4.79, 7.61, 46.82], [-2.82, 6.21, 46.82], [-3.82, 6.92, 44.99], [-3.8, 4.78, 44.99], [-3.84, 9.05, 44.99], [-6.81, 6.92, 43.16], [-4.8, 7.61, 43.16], [-2.84, 6.22, 43.16], [-3.82, 6.92, 41.34], [-3.8, 4.78, 41.34], [-5.83, 6.22, 41.34], [-6.81, 6.92, 39.51], [-4.8, 7.61, 39.51], [-2.84, 6.22, 39.51], [-3.82, 6.92, 37.68], [-3.8, 4.78, 37.68], [-5.83, 6.22, 37.68], [-6.75, 6.88, 35.85], [-4.77, 7.57, 35.75], [-2.76, 6.18, 36.03], [-4.0, 7.03, 33.81], [-3.83, 4.98, 34.11], [-6.02, 6.1, 33.98], [-6.97, 6.73, 32.08], [-5.22, 7.83, 32.37], [-2.88, 6.32, 32.1], [-0.82, 6.92, 50.26], [-0.83, 4.8, 50.52], [1.19, 3.36, 50.52], [0.17, 4.08, 48.81], [2.18, 4.79, 48.64], [-1.84, 3.38, 48.64], [-2.82, 4.08, 46.75], [-0.79, 4.77, 46.82], [1.17, 3.37, 46.82], [0.18, 4.08, 44.99], [0.2, 1.94, 44.99], [0.16, 6.22, 44.99], [-2.82, 4.08, 43.16], [-0.8, 4.78, 43.16], [1.16, 3.38, 43.16], [0.18, 4.08, 41.34], [0.2, 1.94, 41.34], [-1.84, 3.38, 41.34], [-2.82, 4.08, 39.51], [-0.8, 4.78, 39.51], [1.16, 3.38, 39.51], [0.18, 4.08, 37.68], [0.2, 1.94, 37.68], [-1.84, 3.38, 37.68], [-2.86, 4.12, 35.85], [-0.79, 4.79, 35.73], [1.18, 3.34, 35.91], [0.1, 4.15, 34.05], [0.28, 2.16, 33.8], [-2.01, 3.26, 33.92], [-2.79, 4.28, 32.25], [-0.72, 4.82, 32.35], [2.18, 4.02, 30.54], [-6.82, 6.92, 50.26], [-2.83, 10.47, 50.52], [-0.81, 9.03, 50.52], [-1.82, 9.76, 48.81], [-3.82, 4.79, 48.64], [-3.84, 9.05, 48.64], [-4.81, 9.75, 46.75], [-2.79, 10.44, 46.82], [-0.83, 9.04, 46.82], [-1.82, 9.75, 44.99], [-1.8, 7.61, 44.99], [-5.83, 6.22, 44.99], [-4.82, 9.75, 43.16], [-2.8, 10.45, 43.16], [-0.84, 9.05, 43.16], [-1.82, 9.75, 41.34], [-1.8, 7.61, 41.34], [-3.84, 9.05, 41.34], [-4.82, 9.75, 39.51], [-2.8, 10.45, 39.51], [-0.84, 9.05, 39.51], [-1.82, 9.75, 37.68], [-1.8, 7.61, 37.68], [-3.84, 9.05, 37.68], [-4.78, 9.7, 35.83], [-2.77, 10.41, 35.93], [-0.81, 9.03, 35.77], [-1.76, 9.69, 33.92], [-1.96, 7.52, 34.06], [-3.79, 9.18, 34.01], [-4.82, 9.88, 32.15], [-2.84, 10.42, 31.97], [-0.58, 8.88, 32.38], [-2.82, 4.08, 50.26], [1.16, 7.64, 50.52], [3.19, 6.19, 50.52], [2.17, 6.92, 48.81], [0.18, 1.96, 48.64], [0.16, 6.22, 48.64], [-0.82, 6.91, 46.75], [1.21, 7.61, 46.82], [3.17, 6.21, 46.82], [2.18, 6.92, 44.99], [2.19, 4.78, 44.99], [-1.84, 3.38, 44.99], [-0.82, 6.92, 43.16], [1.2, 7.61, 43.16], [3.16, 6.22, 43.16], [2.18, 6.92, 41.34], [2.19, 4.78, 41.34], [0.16, 6.22, 41.34], [-0.82, 6.92, 39.51], [1.2, 7.61, 39.51], [3.16, 6.22, 39.51], [2.18, 6.92, 37.68], [2.19, 4.78, 37.68], [0.16, 6.22, 37.68], [-0.85, 6.95, 35.85], [1.25, 7.59, 35.93], [3.24, 6.18, 35.71], [2.26, 6.9, 34.08], [2.04, 4.65, 33.91], [0.27, 6.51, 33.88], [-0.95, 6.86, 32.22], [-2.35, 3.56, 30.59], [3.01, 6.31, 32.29]], "largest_force_eV_per_A": 0.019}, "notes_on_the_results": {"warnings": ["In the slab of HfO₂, the elements' potentials have shifted from the bulk's by amounts that differ by 0.31 eV, and their mean places its edges.", "The joined cell has rearranged, moving an atom of O in HfO₂ by 2.3 Å, and another search could end elsewhere.", "The crystals have begun to react or mix, and the values include that. These atoms have lost at least half of their shortest bonds to their own crystal, and are bonded to the other: 2 O of HfO₂ (from Hf to Al)."]}, "run_times": ["structure search with the learned potential PET-MAD and D3 (204 atoms): 486 s on 16 vCPUs (Intel Xeon).", "r²SCAN+rVV10 potentials and edges of a bulk crystal in our DFT code, 2 runs (3 to 4 atoms): 7 s each on 16 vCPUs (Intel Xeon).", "HSE06 band edges of a bulk crystal in our DFT code, 2 runs (3 to 4 atoms): 8 to 9 s each on 16 vCPUs (AMD EPYC, Intel Xeon).", "r²SCAN+rVV10 relaxation of a slab in our DFT code, 5 runs (72 to 204 atoms): 44 to 1,120 s each on 16 vCPUs (AMD EPYC, Intel Xeon).", "r²SCAN+rVV10 single point of a slab in our DFT code, 5 runs (72 to 204 atoms): 36 to 388 s each on 16 vCPUs (AMD EPYC, Intel Xeon)."]}